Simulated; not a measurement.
{"formula": "Hf7S12", "space_group": "P-1", "property": "Bader charges", "method": {"name": "r²SCAN, with Bader's analysis of the density", "program": "our DFT code", "known_error": "In our tests on over 100 crystals, our DFT code's and VASP's mean charges of an element differed by 0.01 e in the median, and by about 0.3 e at most, in perchlorates, where our DFT code's match a calculation with all the electrons."}, "notes": ["Sites are numbered by element in the order of the structure's list, and are given only where an element's atoms differ by 0.05 e or more.", "A Bader charge is not an oxidation state: in a salt it's usually smaller, and in an alloy it also counts how the atoms share the space.", "Our own script averages the atoms' charges, and gives any maximum of the density on a bond between two like atoms of a non-metal or metalloid to those atoms.", "Electrons between the atoms, as in an electride, count as an atom's unless the density has a maximum there.", "The values leave out spin–orbit coupling."], "structure": {"cell": {"a": 7.218, "b": 9.519, "c": 12.178, "alpha": 80.44, "beta": 89.81, "gamma": 79.13}, "sites": [["Hf", "1a", 0, 0, 0], ["Hf", "1d", 0.5, 0, 0], ["Hf", "2i", 0.0792, 0.667, 0.497], ["Hf", "2i", 0.169, 0.3259, 0.9978], ["Hf", "2i", 0.2524, 1.0029, 0.501], ["Hf", "2i", 0.3188, 0.7248, 0.7347], ["Hf", "2i", 0.3345, 0.6671, 0.0104], ["Hf", "2i", 0.4189, 0.3393, 0.498], ["S", "2i", 0.0299, 0.8637, 0.6269], ["S", "2i", 0.0589, 0.7521, 0.1244], ["S", "2i", 0.11, 0.5839, 0.879], ["S", "2i", 0.1314, 0.4712, 0.3773], ["S", "2i", 0.2015, 0.1963, 0.6212], ["S", "2i", 0.229, 0.0831, 0.1213], ["S", "2i", 0.2726, 0.9127, 0.8751], ["S", "2i", 0.2994, 0.803, 0.3826], ["S", "2i", 0.3643, 0.5215, 0.6293], ["S", "2i", 0.4014, 0.4116, 0.1263], ["S", "2i", 0.4349, 0.2486, 0.8748], ["S", "2i", 0.4619, 0.1369, 0.3725]], "relaxed_in": "r²SCAN", "starting_structure": "a guess, made by putting other elements into another crystal's structure, and relaxing or resizing it with learned potentials"}, "values": {"mean_charges_e": {"Hf": 2.09, "S": -1.22}, "charges_of_unlike_sites_e": {"Hf1": 2.14, "Hf2": 2.13, "Hf3": 2.14, "Hf4": 2.14, "Hf5": 2.06, "Hf6": 2.01, "Hf7": 2.08, "Hf8": 2.04, "S1": -1.29, "S2": -1.14, "S3": -1.27, "S4": -1.16, "S5": -1.15, "S6": -1.15, "S7": -1.26, "S8": -1.16, "S9": -1.31, "S10": -1.27, "S11": -1.15, "S12": -1.3}, "mean_basin_volumes_Å3": {"Hf": 12.5, "S": 26.4}}, "ground_state": {"method": "r²SCAN", "program": "our DFT code", "energy_above_hull_meV_per_atom": 8, "magnetic_order": "none"}, "run_times": {"this_property": ["Our DFT code, r²SCAN single point with Bader charges (38 atoms, 120 k-points): 2.0 min on 16 vCPUs (AMD EPYC)."]}}